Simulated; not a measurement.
{"series": "Adsorption of compounds of Ta on Si(100)-(2×1), with one OH and one H on each dimer, and every OH on the same side of the row", "what_changes": "the ligands", "about": "These values are gathered from the members' own records, and the series may have further members that aren't given here. A pair of members is compared in the methods that have both. The methods disagree on it if two put it in opposite orders, each by more than any stated margin, and it's otherwise too close to tell if one is within that margin. Signs are counted likewise. A percentage is null where the mean size is within the margin. Agreement between methods doesn't show that they're right.", "quantities": [{"quantity": "adsorption energy, in eV", "methods_and_checks": ["Plane-wave PAW DFT, with one adsorbate in a periodic slab's cell. A learned potential proposed the poses, r²SCAN+rVV10 relaxed the best, and the other functionals took its lowest structure, which they relaxed again on metals and left as it was elsewhere, so another form may be lower in them. Each value is for the lowest structure found in which the adsorbate stays whole, counted from the clean slab and the free adsorbate, and is negative for binding. A member that reacted in every start, or in effect in its lowest structure, is missing. Reactions weren't searched for and no barrier was calculated, so a member with no remark on a lower product may be only metastable too. Members can also differ in their cell, as each one's coverage shows, and unlike surfaces in their slab's thickness and in how fully they're ended."], "members": [{"member": "TaF5", "note": "0.8 per nm²; Ta bonded to the surface's O at 2.16 Å, hydrogen-bonded; counted from a metastable form of the clean slab; counted from the monomer, though its vapour can be largely dimers; its class is unchecked against measurements", "r²SCAN+rVV10": -1.52, "rev-vdW-DF2": -1.34, "RPBE-D3": -1.12, "HSE06-D3": -1.5, "ωB97M-V": -1.57}, {"member": "TaCl5", "note": "0.8 per nm²; Ta bonded to the surface's O at 2.16 Å, hydrogen-bonded; counted from a metastable form of the clean slab; its class is unchecked against measurements", "r²SCAN+rVV10": -1.49, "rev-vdW-DF2": -1.35, "RPBE-D3": -1.2, "HSE06-D3": -1.61, "ωB97M-V": -1.63}, {"member": "Ta(NMe2)5", "note": "0.8 per nm²; Ta bonded to the surface's O at 2.55 Å, hydrogen-bonded; counted from a metastable form of the clean slab; its class is unchecked against measurements", "r²SCAN+rVV10": -0.94, "rev-vdW-DF2": -0.77, "RPBE-D3": -0.68, "HSE06-D3": -0.93, "ωB97M-V": -1.08}, {"member": "Ta(NtBu)(NEt2)3", "note": "0.4 per nm²; hydrogen-bonded; counted from a metastable form of the clean slab; the search also met a lower product of a reaction, at -2.02 eV in r²SCAN+rVV10; its class is unchecked against measurements", "r²SCAN+rVV10": -1.08, "rev-vdW-DF2": -0.99, "RPBE-D3": -0.96, "HSE06-D3": -1.12, "ωB97M-V": -1.17}], "agreement": {"margin": 0.05, "all methods": {"on_each_member's_sign": {"agree": 4, "disagree": 0}, "on_each_pair's_order": {"agree": 5, "disagree": 0, "too_close_to_tell": 1}}, "rev-vdW-DF2 against r²SCAN+rVV10": {"on_each_member's_sign": {"agree": 4, "disagree": 0}, "on_each_pair's_order": {"agree": 5, "disagree": 0, "too_close_to_tell": 1}, "mean_difference": 0.145, "mean_absolute_difference_as_percent_of_the_mean_size": 11.5, "mean_absolute_difference_in_changes_between_members_as_percent_of_their_mean_size": 14.0}, "RPBE-D3 against r²SCAN+rVV10": {"on_each_member's_sign": {"agree": 4, "disagree": 0}, "on_each_pair's_order": {"agree": 5, "disagree": 0, "too_close_to_tell": 1}, "mean_difference": 0.267, "mean_absolute_difference_as_percent_of_the_mean_size": 21.3, "mean_absolute_difference_in_changes_between_members_as_percent_of_their_mean_size": 40.5}, "HSE06-D3 against r²SCAN+rVV10": {"on_each_member's_sign": {"agree": 4, "disagree": 0}, "on_each_pair's_order": {"agree": 5, "disagree": 0, "too_close_to_tell": 1}, "mean_difference": -0.0325, "mean_absolute_difference_as_percent_of_the_mean_size": 3.8, "mean_absolute_difference_in_changes_between_members_as_percent_of_their_mean_size": 21.9}, "ωB97M-V against r²SCAN+rVV10": {"on_each_member's_sign": {"agree": 4, "disagree": 0}, "on_each_pair's_order": {"agree": 5, "disagree": 0, "too_close_to_tell": 1}, "mean_difference": -0.105, "mean_absolute_difference_as_percent_of_the_mean_size": 8.3, "mean_absolute_difference_in_changes_between_members_as_percent_of_their_mean_size": 14.9}}}]}